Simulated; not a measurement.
{"film": "amorphous InGaZnO₄ of low density (5.53 g/cm³)", "defect": "an oxygen vacancy", "series": "Oxygen vacancies in amorphous InGaZnO₄ of low density (5.53 g/cm³), from site to site", "method": "Plane-wave PAW DFT in our DFT code, at the one k-point (¼, ¼, ¼) and at the film's own fixed lattice. r²SCAN found the structures, with the middle of a smooth cutoff at 330 eV in the searches and then at 540 eV. HSE06, DD-PBE0 and HISS are single points at those structures, at 510 eV. DD-PBE0 has 1/ε∞ = 0.292 of exact exchange, by the film's calculated ε∞, and HISS is a double range-separated hybrid. An even number of electrons was relaxed without spin, and then tested for a lower magnetic state in r²SCAN, but in the hybrids only at saddles with a narrow gap. \"HSE06, relaxed\" is no single point, but has each structure converged again in HSE06. At each charge DFT relaxed starting structures about the site, and for a full shell that stayed there a learned potential proposed more. The lowest form at the site was taken, which needn't be the lowest in the cell. Where hops were searched, it then settled, step by step, into any lower minimum that it reaches with its electrons kept, either over less than 0.2 eV or, if that minimum is no hop away, by a way no higher than its lowest hop. Values are for the settled form unless they say otherwise. A vacancy lies at that O site of the perfect film which is left over when all O are matched to those by the least movement, so it can move while trapped electrons stay on some of the same metals. An ionised one often settles at another site, and its main level then includes that move. Annealing, which wasn't done, would let an ionised one find lower sites and the glass close up further about it, and so raise its levels. A hop moves an O or H by over 1.5 Å to another site, or changes what an H is bonded to. It keeps any trapped electrons at every minimum and saddle on its way, and in r²SCAN has a barrier back of at least 0.15 eV. Its barrier is r²SCAN's highest saddle over the start, with no zero-point energy or correction for images. Where it has several, those within 0.1 eV of that one were tested too, and some lower ones, as where its prefactor is large. Its rate adds the waiting time over any of them that lengthens the wait by a quarter or more in some method. An untested one may still be the slowest. A rate is along that one way, and counts no time in any minimum but the start. A hop's end may fall further. A single hop may be undone, so these aren't the activation energies of diffusion. Climbing-image nudged elastic bands (NEBs) ran towards the likeliest neighbouring minima. A saddle was sought at each hump, and any that converged was relaxed down both sides, until saddles, or NEBs with no hump, joined the two ends, or a few rounds had run. The lowest hops found are given, with each sort of end in turn. Rates are from harmonic transition-state theory with quantum modes and no thermal expansion, times Skodje and Truhlar's tunnelling factor for a parabolic barrier. A prefactor is one saddle's rate divided by exp(−barrier/kT), so it includes the zero-point energy, which the barrier leaves out. Every method's rate has r²SCAN's prefactor, in which any other mode within 15 cm⁻¹ of zero counts as 15. The modes are the whole cell's, at the lower cutoff. Structures and charges are r²SCAN's. In, Ga and Zn count as bonded to O within 2.65, 2.35 and 2.5 Å, and to H within 2.45, 2.2 and 2.25. A bond to O is broken or made if it passes that by 0.15 Å on both sides. Coordinates are in Å from the O, the vacant site, the H or the middle of two H.", "film's_making": "The film is modelled by 8 cubic, periodic and stoichiometric cells of 168 atoms, with no surface and no hydrogen of their own. A learned potential cooled each from a melt, at 10 K/ps from 1,900 to 700 K, in a swollen box that it then released, which left it less dense, with wider voids. r²SCAN relaxed the cells to zero pressure, though a cube keeps a shear stress of about 1 GPa, and aged them: it put a vacancy (neutral, and +2) or a proton at each O, or a hydride beside each metal atom, relaxed, undid that and relaxed again, and kept any form that was over 0.04 eV lower with no O–O or metal–metal bond. A wider search can still find lower ones. A sputtered or ALD film isn't made so, and its structure may differ.", "known_errors": "At 34 sites r²SCAN's search was repeated with twice the effort and another seed. Of their 50 lowest barriers, 37 stayed within 0.05 eV. The rest moved by a median of 24%, and three several-fold, mostly as the defect began in another form. At the full cutoff and with opposite finite differences, 12 hops' r²SCAN prefactors moved by 0.08 of a decade (root mean square; 20%), but the harmonic approximation itself wasn't tested. Converged again in cells eight times as large, in r²SCAN at the lower cutoff, 61 barriers moved by 0.10 eV (root mean square; 12% of their mean), and most where the defect rearranges the film widely. Nine more had saddles whose filled level lay over r²SCAN's conduction edge or within 0.3 eV of it, and at least four of those ionised. Even with their electrons kept at the defect, the nine fell by 25% on average (17% in HSE06 at those structures), and two by over 75%. At the same structures, 31 r²SCAN barriers differed in VASP by 0.05 eV (root mean square; 6%). Against the RPA at the same structures, 36 barriers of defects with H were on average 12% lower in r²SCAN, and 7 to 8% in HSE06 and DD-PBE0, while HISS's scattered by 12%. For 24 of bare vacancies, the root mean square difference was 5% in HSE06 and DD-PBE0, 10% in r²SCAN and 14% in HISS. ", "lab_check": "We found no measured barrier or rate that is known to be this defect's, so these values are unchecked. Models of films' anneals and transistors' drift that were built on like calculations have missed their tests against measurements.", "cell": {"atoms": "In24 Ga24 Zn24 O96", "side_Å": 13.13, "film's_density_g/cm³": 5.53}, "site": "cell 3, site 93 (In3), an O that was chosen at random, apart from its cell's others, but its defect then led to a lower form of the cell, in which it needn't be a typical one", "charges": [{"charge": "+2", "start": {"vacant_O_site_in_the_perfect_film": {"its_metals_(and_how_many_O_each_has)": "In at 2.05 Å (5 O), In at 2.15 Å (6 O), In at 2.19 Å (6 O)", "Bader_charge_e": -1.26, "electron's_potential_energy_over_the_mean_at_O_eV": 0.73}}, "search": "12 relaxations at neighbouring places, 36 NEBs and 37 saddles", "hops": [{"hop": "the vacancy moves", "saddles_on_the_way": 5, "at_the_highest": "a rearrangement on the way", "film's_change": {"furthest_move": "O by 2.22 Å", "move_over_0.5_Å": "7 O, 7 Zn, 1 Ga and 1 In", "bonds_broken": "2 In–O, 2 Ga–O and 11 Zn–O", "bonds_made": "2 In–O, 1 Ga–O and 10 Zn–O"}, "saddle": {"its_unstable_mode_moves_most": "O", "moving_O's_metals": "Zn at 1.93 Å (4 O), In at 2.08 Å (5 O), In at 2.12 Å (5 O)", "atoms_within_3.5_Å_of_the_moving_O_xyz": "O 0.00 0.00 0.00; Zn -0.74 0.87 -1.54; In 1.99 -0.46 0.41; In -0.75 -0.16 1.97; O 1.34 0.15 2.40; O -2.40 -1.19 0.90; O -2.13 1.94 -0.70; O 2.35 -1.06 -1.56; O -2.29 -0.64 -1.92; Zn -3.19 0.34 -0.18; In -0.96 2.95 0.84; O 0.04 0.28 -3.25; O -1.83 1.60 2.18; In -2.05 -2.44 -0.78; O 3.09 1.28 0.68", "imaginary_wavenumber_cm⁻¹": 47}, "end": {"metals_about_the_emptied_site": "In3Zn"}, "end_over_the_start_eV": {"r²SCAN": 0.29, "HSE06": 0.06, "DD-PBE0": -0.06, "HISS": -0.34, "HSE06, relaxed": 0.05}, "barrier_eV": {"r²SCAN": 0.66, "HSE06": 0.5, "DD-PBE0": 0.41, "HISS": 0.15, "HSE06, relaxed": 0.5}, "barrier's_range_across_methods": {"eV": 0.52, "percent_of_their_mean": 117}, "zero-point_change_eV": 0.13, "other_saddles_that_slow_it": [{"over_r²SCAN's_highest_eV": {"r²SCAN": -0.04, "HSE06": 0.08, "DD-PBE0": 0.12, "HISS": 0.25}, "imaginary_wavenumber_cm⁻¹": 51, "zero-point_change_eV": 0.08, "prefactor_THz": {"100 °C": 0.24, "250 °C": 0.37, "400 °C": 0.44}}, {"over_r²SCAN's_highest_eV": {"r²SCAN": -0.34, "HSE06": -0.18, "DD-PBE0": -0.11, "HISS": 0.1}, "imaginary_wavenumber_cm⁻¹": 36, "zero-point_change_eV": 0.02, "prefactor_THz": {"100 °C": 2.9, "250 °C": 3.2, "400 °C": 3.4}}, {"over_r²SCAN's_highest_eV": {"r²SCAN": -0.38, "HSE06": -0.2, "DD-PBE0": -0.1, "HISS": 0.17}, "imaginary_wavenumber_cm⁻¹": 68, "zero-point_change_eV": -0.01, "prefactor_THz": {"100 °C": 4.9, "250 °C": 5.1, "400 °C": 5.2}}], "rates": {"100 °C": {"prefactor_THz": 0.058, "log10_of_the_rate_per_second": {"r²SCAN": 1.8, "HSE06": 3.4, "DD-PBE0": 4.3, "HISS": 6.1, "HSE06, relaxed": 3.4}, "range_in_decades": 4.3}, "250 °C": {"prefactor_THz": 0.11, "log10_of_the_rate_per_second": {"r²SCAN": 4.6, "HSE06": 5.8, "DD-PBE0": 6.4, "HISS": 7.8, "HSE06, relaxed": 5.7}, "range_in_decades": 3.2}, "400 °C": {"prefactor_THz": 0.15, "log10_of_the_rate_per_second": {"r²SCAN": 6.1, "HSE06": 7.0, "DD-PBE0": 7.6, "HISS": 8.7, "HSE06, relaxed": 7.0}, "range_in_decades": 2.6}}, "notes": ["Its rates count the other saddles given too, while the barrier and the prefactor beside them are those of r²SCAN's highest alone. A height over it is from single points at both saddles, as the search left them, with spin tested only at a narrow gap. Relaxed HSE06 takes HSE06's."]}, {"hop": "the vacancy moves", "saddles_on_the_way": 4, "film's_change": {"furthest_move": "O by 2.45 Å", "move_over_0.5_Å": "11 O, 9 Zn, 3 In and 1 Ga", "bonds_broken": "2 In–O, 3 Ga–O and 11 Zn–O", "bonds_made": "4 In–O, 1 Ga–O and 8 Zn–O"}, "saddle": {"its_unstable_mode_moves_most": "O", "moving_O's_metals": "In at 2.01 Å (5 O), In at 2.05 Å (5 O)", "atoms_within_3.5_Å_of_the_moving_O_xyz": "O 0.00 0.00 0.00; In -0.23 -1.08 -1.68; In 0.59 1.87 0.61; O 0.44 1.18 2.53; Zn 0.70 -0.65 2.71; In -2.92 0.01 0.84; O -2.18 -1.78 1.18; O -0.88 1.08 -2.72; O -0.13 -3.12 -0.50; O 1.30 2.85 -1.25; O -2.08 -1.84 -2.08", "imaginary_wavenumber_cm⁻¹": 111}, "end": {"metals_about_the_emptied_site": "In3Zn"}, "end_over_the_start_eV": {"r²SCAN": 0.22, "HSE06": -0.01, "DD-PBE0": -0.09, "HISS": -0.33, "HSE06, relaxed": -0.01}, "barrier_eV": {"r²SCAN": 1.1, "HSE06": 0.89, "DD-PBE0": 0.81, "HISS": 0.57, "HSE06, relaxed": 0.88}, "barrier's_range_across_methods": {"eV": 0.53, "percent_of_their_mean": 62}, "zero-point_change_eV": 0.12, "rates": {"100 °C": {"prefactor_THz": 0.11, "log10_of_the_rate_per_second": {"r²SCAN": -3.8, "HSE06": -0.9, "DD-PBE0": 0.1, "HISS": 3.3, "HSE06, relaxed": -0.9}, "range_in_decades": 7.1}, "250 °C": {"prefactor_THz": 0.21, "log10_of_the_rate_per_second": {"r²SCAN": 0.7, "HSE06": 2.8, "DD-PBE0": 3.5, "HISS": 5.8, "HSE06, relaxed": 2.8}, "range_in_decades": 5.1}, "400 °C": {"prefactor_THz": 0.28, "log10_of_the_rate_per_second": {"r²SCAN": 3.2, "HSE06": 4.8, "DD-PBE0": 5.4, "HISS": 7.2, "HSE06, relaxed": 4.8}, "range_in_decades": 4.0}}}, {"hop": "the vacancy moves", "saddles_on_the_way": 2, "film's_change": {"furthest_move": "O by 2.12 Å", "move_over_0.5_Å": "7 O, 4 Zn and 1 In", "bonds_broken": "4 In–O and 7 Zn–O", "bonds_made": "1 In–O and 7 Zn–O"}, "saddle": {"its_unstable_mode_moves_most": "O", "moving_O's_metals": "Zn at 1.81 Å (4 O), In at 1.97 Å (5 O)", "atoms_within_3.5_Å_of_the_moving_O_xyz": "O 0.00 0.00 0.00; Zn 0.47 -0.57 1.66; In 0.19 1.78 -0.82; O -1.53 0.89 -2.03; In -2.95 0.13 -0.51; O 0.31 -2.67 1.46; O -2.54 -1.81 -0.06; O -0.90 -0.26 3.01; O 2.31 2.24 -0.22", "imaginary_wavenumber_cm⁻¹": 112}, "end": {"metals_about_the_emptied_site": "In2Zn"}, "end_over_the_start_eV": {"r²SCAN": 1.08, "HSE06": 1.01, "DD-PBE0": 0.99, "HISS": 0.94, "HSE06, relaxed": 1.01}, "barrier_eV": {"r²SCAN": 1.27, "HSE06": 1.18, "DD-PBE0": 1.15, "HISS": 1.07, "HSE06, relaxed": 1.18}, "barrier's_range_across_methods": {"eV": 0.2, "percent_of_their_mean": 17}, "zero-point_change_eV": 0.07, "rates": {"100 °C": {"prefactor_THz": 0.22, "log10_of_the_rate_per_second": {"r²SCAN": -5.8, "HSE06": -4.6, "DD-PBE0": -4.1, "HISS": -3.1, "HSE06, relaxed": -4.6}, "range_in_decades": 2.7}, "250 °C": {"prefactor_THz": 0.31, "log10_of_the_rate_per_second": {"r²SCAN": -0.7, "HSE06": 0.1, "DD-PBE0": 0.4, "HISS": 1.2, "HSE06, relaxed": 0.1}, "range_in_decades": 1.9}, "400 °C": {"prefactor_THz": 0.36, "log10_of_the_rate_per_second": {"r²SCAN": 2.1, "HSE06": 2.7, "DD-PBE0": 3.0, "HISS": 3.5, "HSE06, relaxed": 2.7}, "range_in_decades": 1.5}}}]}, {"charge": "0", "start": {"vacant_O_site_in_the_perfect_film": {"its_metals_(and_how_many_O_each_has)": "In at 2.05 Å (5 O), In at 2.15 Å (6 O), In at 2.19 Å (6 O)", "Bader_charge_e": -1.26, "electron's_potential_energy_over_the_mean_at_O_eV": 0.73}, "trapped_electrons": {"of_the_highest_filled_level": "In with 4 O has 33% (and gains 0.86 e), In with 5 O has 4% (and gains 0.13 e)", "closest_of_those_metals": "In–In at 3.94 Å, against 3.85 in the perfect film"}}, "search": "13 relaxations at neighbouring places, 15 NEBs and 17 saddles", "ionising": "It can give electrons to the conduction band. In r²SCAN the lowest such way found has its top 0.47 eV over the start. That is only an upper bound, and has no rate, since the band lies well over its true edge at this k-point. That way is lower than any hop that was found at this charge, so in r²SCAN it would probably ionise first.", "hops": [{"hop": "the vacancy moves", "saddles_on_the_way": 1, "film's_change": {"furthest_move": "O by 2.80 Å", "move_over_0.5_Å": "2 O, 1 Zn and 1 In", "bonds_broken": "2 In–O and 1 Zn–O", "bonds_made": "3 In–O and 2 Zn–O"}, "saddle": {"its_unstable_mode_moves_most": "O", "moving_O's_metals": "Zn at 1.82 Å (3 O), In at 2.06 Å (5 O), In at 2.43 Å (5 O), In at 2.58 Å (4 O)", "atoms_within_3.5_Å_of_the_moving_O_xyz": "O 0.00 0.00 0.00; Zn 0.98 -0.96 1.21; In 0.09 1.83 -0.94; In -0.63 -1.15 -2.05; In -0.84 1.00 2.22; O -1.62 0.85 -1.92; O -2.28 -1.76 -0.36; O -1.26 -1.05 2.59; O 2.21 2.06 -0.50; O 0.48 -2.84 1.14; In -3.26 0.02 -0.72", "imaginary_wavenumber_cm⁻¹": 295}, "end": {"trapped_electrons": {"of_the_highest_filled_level": "In with 3 O has 22% (and gains 0.75 e), In with 5 O has 13% (and gains 0.42 e)", "closest_of_those_metals": "In–In at 2.89 Å, against 3.85 in the perfect film"}, "metals_about_the_emptied_site": "In2Zn"}, "end_over_the_start_eV": {"r²SCAN": -0.19, "HSE06": 0.04, "DD-PBE0": 0.1, "HISS": 0.36}, "barrier_eV": {"r²SCAN": 1.59, "HSE06": 1.83, "DD-PBE0": 1.94, "HISS": 2.15, "HSE06, relaxed": 1.85}, "barrier's_range_across_methods": {"eV": 0.56, "percent_of_their_mean": 30}, "zero-point_change_eV": -0.03, "rates": {"100 °C": {"prefactor_THz": 15.0, "log10_of_the_rate_per_second": {"HSE06": -11.5, "DD-PBE0": -13.1, "HISS": -15.9, "HSE06, relaxed": -11.8}, "range_in_decades": 4.4}, "250 °C": {"prefactor_THz": 13.0, "log10_of_the_rate_per_second": {"HSE06": -4.5, "DD-PBE0": -5.6, "HISS": -7.6, "HSE06, relaxed": -4.7}, "range_in_decades": 3.1}, "400 °C": {"prefactor_THz": 12.0, "log10_of_the_rate_per_second": {"HSE06": -0.6, "DD-PBE0": -1.5, "HISS": -3.0, "HSE06, relaxed": -0.8}, "range_in_decades": 2.4}}, "notes": ["At the saddle, in r²SCAN, the highest filled level lies over the conduction edge or within 0.3 eV of it, so in a larger cell the band may take its electrons.", "At the saddle, in DD-PBE0 and HISS, two electrons are unpaired, though the structure was found without spin.", "At the end, relaxing in HSE06 led to another structure, with a move of 0.5 Å, so that has no value."]}]}], "note_on_the_runs": "A run of rough relaxations has up to four, with the time of all and the steps of the longest.", "run_times": ["rough r²SCAN relaxations of a search, in our DFT code, 14 runs (167 atoms): 66 to 770 s each on 8 vCPUs (AMD EPYC).", "rough r²SCAN bands, with their saddles and descents, in our DFT code, 106 runs (167 atoms): 105 to 1,873 s each on 8 vCPUs (AMD EPYC, Intel Xeon).", "r²SCAN saddle search and single point, in our DFT code, 5 runs (167 atoms): 268 to 589 s each on 8 vCPUs (AMD EPYC).", "single points in HSE06, DD-PBE0, HISS, with the search for lower states, in our DFT code, 8 runs (167 atoms): 43 to 235 s each on one H200.", "HSE06 saddle search and single point, in our DFT code, 4 runs (167 atoms): 26 to 36 s each on one H200.", "r²SCAN relaxation and single point, in our DFT code, 4 runs (167 atoms): 252 to 310 s each on 8 vCPUs (AMD EPYC).", "HSE06 relaxation and single point, in our DFT code, 4 runs (167 atoms): 20 to 32 s each on one H200.", "the whole cell's rough r²SCAN force constants, by finite differences, in our DFT code, 6 runs (167 atoms): 156 to 209 s each on one H200.", "the whole cell's rough r²SCAN force constants, by finite differences, in our DFT code, 4 runs (167 atoms): 176 to 220 s each on one H100.", "single points in r²SCAN, HSE06, DD-PBE0, HISS, with the search for lower states, in our DFT code, 6 runs (167 atoms): 40 to 58 s each on one H100."]}